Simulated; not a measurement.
{"property": "segregation of a dopant, solute or vacancy to a planar fault", "host": "Mo", "host_structure": "bcc", "fault": "top of the slip by 1/2[1 -1 1] on (1 1 0)", "guest": "Se on a site of Mo", "series": ["Guests on sites of Mo at the top of the slip by 1/2[1 -1 1] on (1 1 0) in bcc Mo"], "definition": "A segregation energy is that of the cell with the guest at a site, less that with it at the reference, 10.1 Å from the fault's middle. A negative one means that the fault binds the guest. The crystal has slipped by 0.50 of the vector, where its energy is highest, so a negative one lowers the barrier to slip.", "method": "r²SCAN, with plane waves and PAW, in a fixed periodic cell of 120 sites, in which the faults lie 22 Å apart and the guest 8.9 Å from its images. The learned potential PET-MAD, which knows no charge, relaxed 15 starts, with the guest or its neighbours pushed off each site. r²SCAN relaxed every atom, from each ideal site, keeping each start's symmetry, with each atomic plane's centre held sideways. The plane waves faded out smoothly about a cutoff of 450 eV, with Gaussian smearing of 0.2 eV, and energies are taken to zero width. It was relaxed on 4×3×1 k-points, and its energy is on 7×6×2 (generalised). The DFT code's search for lower electronic states ran on each final structure, on the coarser mesh, and included magnetic ones. PBEsol and RPBE repeated the main sites as single points on r²SCAN's structures, at 300 and 300 eV. The structures were scaled by 0.993 for PBEsol and 1.008 for RPBE, which brings the pure host to that functional's own volume. There is no spin–orbit coupling, and no vibration or temperature. Neighbours are listed out to 3.33 Å, or to 1.22 times the nearest one's distance if that is more.", "known_errors": "These segregation energies haven't been checked against measurements. Wider or longer cells, or denser k-meshes, moved the energies of ten substitutional solutes in nonmagnetic elemental metals by 0.005 eV (5%) on average, and at most by 0.02. Larger cells weren't tried in compounds. A search with three times the starts and no symmetry changed one of 13 cases drawn at random, none of them an interstitial, by over 0.01 eV. That was Ni in TiN, by 0.06, which can leave its site in several directions. A metal's expansion is an estimate, corrected by the finer mesh's stress and a guessed stiffness, and can differ by 0.05 Å from its relaxed structure's.", "doubts": ["Some of these results are doubtful; see the notes after them."], "segregation_energy_on_the_site_nearest_the_fault's_middle_eV": {"r2SCAN": -1.155, "PBEsol": -1.026, "RPBE": -1.012}, "agreement": "The methods agree on the sign. They span 0.143, or 13% of their mean size.", "sites": [{"height_ang": -1.21, "segregation_energy_eV": {"r2SCAN": -1.155, "PBEsol": -1.026, "RPBE": -1.012}, "r2SCAN": {"without_the_guest": {"neighbours_ang": "2 Mo at 2.723, 4 Mo at 2.729, 2 Mo at 2.787, 2 Mo at 3.145, 2 Mo at 3.151", "bader_charge_e": -0.01}, "neighbours_ang": "1 Mo at 2.678, 1 Mo at 2.686, 1 Mo at 2.718, 1 Mo at 2.727, 1 Mo at 2.746, 1 Mo at 2.754, 2 Mo at 2.782, 2 Mo at 3.151, 1 Mo at 3.214, 1 Mo at 3.230", "move_off_the_site_ang": 0.03, "bader_charge_e": -0.91, "segregation_on_the_coarser_mesh_eV": -1.206}}, {"height_ang": -3.44, "segregation_energy_eV": {"r2SCAN": -0.054, "PBEsol": -0.042, "RPBE": -0.045}, "r2SCAN": {"without_the_guest": {"neighbours_ang": "4 Mo at 2.723, 4 Mo at 2.729, 4 Mo at 3.146, 2 Mo at 3.151", "bader_charge_e": 0.0}, "neighbours_ang": "2 Mo at 2.684, 1 Mo at 2.734, 3 Mo at 2.741, 2 Mo at 2.799, 2 Mo at 3.155, 2 Mo at 3.192, 2 Mo at 3.208", "move_off_the_site_ang": 0.06, "bader_charge_e": -0.9, "segregation_on_the_coarser_mesh_eV": -0.112}}, {"height_ang": -5.66, "segregation_energy_eV": {"r2SCAN": -0.016}, "r2SCAN": {"without_the_guest": {"neighbours_ang": "2 Mo at 2.723, 6 Mo at 2.729, 2 Mo at 3.146, 4 Mo at 3.152", "bader_charge_e": 0.0}, "neighbours_ang": "1 Mo at 2.738, 5 Mo at 2.745, 2 Mo at 2.750, 2 Mo at 3.163, 2 Mo at 3.170, 2 Mo at 3.184", "move_off_the_site_ang": 0.01, "bader_charge_e": -0.89, "segregation_on_the_coarser_mesh_eV": -0.039}}, {"height_ang": -7.89, "segregation_energy_eV": {"r2SCAN": -0.029}, "r2SCAN": {"without_the_guest": {"neighbours_ang": "8 Mo at 2.729, 6 Mo at 3.151", "bader_charge_e": 0.0}, "neighbours_ang": "6 Mo at 2.742, 2 Mo at 2.752, 2 Mo at 3.167, 2 Mo at 3.174, 2 Mo at 3.188", "move_off_the_site_ang": 0.01, "bader_charge_e": -0.9, "segregation_on_the_coarser_mesh_eV": -0.043}}, {"height_ang": -10.11, "role": "the reference", "stands_at_eV": 0.0, "r2SCAN": {"without_the_guest": {"neighbours_ang": "8 Mo at 2.729, 6 Mo at 3.151", "bader_charge_e": 0.0}, "neighbours_ang": "7 Mo at 2.744, 1 Mo at 2.751, 2 Mo at 3.169, 2 Mo at 3.173, 1 Mo at 3.185, 1 Mo at 3.191", "move_off_the_site_ang": 0.01, "bader_charge_e": -0.89}}], "change_in_the_fault's_energy_for_each_percent_of_those_sites_mJ_per_m2": {"about": "It's an estimate for dilute guests spread at random, with no segregation. One part sums the energies on the 6 atomic planes of Mo nearest the fault, and is uncertain by about 4.0, from the reference alone. The other is from the fault's own stress, as each per cent changes the lattice by −0.013%, taken as alike along all axes.", "r2SCAN": -56.2, "its_parts": {"from_the_sites": -55.9, "from_the_lattice": -0.3}}, "relaxation_volume_at_the_reference_from_the_cell's_pressure_r2SCAN_ang3": -0.6, "clean_fault_r2SCAN": {"energy_mJ_per_m2": 1555, "expansion_along_the_normal_ang": 0.18, "volume_for_each_site_ang3": 15.77}, "perfect_crystal_r2SCAN": {"space_group": "Im-3m (229)", "unstrained_cell_to_which_the_indices_refer": {"a_ang": 3.151, "b_ang": 3.151, "c_ang": 3.151, "alpha": 90.0, "beta": 90.0, "gamma": 90.0}, "bulk_modulus_at_fixed_shape_and_sites_GPa": 272}, "structures_r2SCAN": {"about": "The atoms are those nearest the guest, in Å from it, with z along the fault's normal.", "cell_ang": [[7.277, -5.145, 0.0], [1.819, 10.291, 0.0], [0.455, -1.286, 22.457]], "at_a_height_of_-1.21_ang": ["Se 0.000 0.000 0.000", "Mo 0.885 1.290 -2.174", "Mo -0.899 -1.299 -2.173", "Mo 2.718 -0.008 0.031", "Mo -2.727 -0.006 0.038", "Mo 1.324 -0.057 2.405", "Mo -1.344 0.056 2.403", "Mo -0.921 2.625 0.017", "Mo 0.908 -2.631 0.015", "Mo 1.835 -1.304 -2.204", "Mo -1.847 1.298 -2.200", "Mo 1.837 2.637 0.031", "Mo -1.854 -2.644 0.033", "Mo 0.477 2.625 2.484", "Mo -0.492 -2.629 2.484", "Mo 2.262 -2.582 2.447", "Mo -2.279 2.582 2.446", "Mo -0.007 -0.003 -4.406", "Mo 3.629 1.285 -2.188", "Mo -3.644 -1.290 -2.187", "Mo -0.015 3.861 -2.196", "Mo 0.001 -3.865 -2.194", "Mo 3.631 -2.579 0.020", "Mo 4.071 0.011 2.444", "Mo 3.180 2.563 2.466", "Mo -3.191 -2.576 2.467", "Mo -0.464 1.281 4.661", "Mo 0.450 -1.285 4.662"], "at_the_reference": ["Se 0.000 0.000 0.000", "Mo 0.913 1.293 -2.238", "Mo -0.919 2.585 0.006", "Mo 2.743 -0.004 0.003", "Mo 0.915 -2.588 0.003", "Mo -2.745 -0.002 0.004", "Mo 0.914 1.292 2.244", "Mo -0.917 -1.299 -2.239", "Mo -0.917 -1.296 2.246", "Mo -1.831 1.291 -2.238", "Mo 1.831 -1.297 -2.240", "Mo 1.828 -1.296 2.244", "Mo -1.831 1.292 2.246", "Mo 1.840 2.600 0.004", "Mo -1.840 -2.606 0.005", "Mo -0.003 3.858 -2.220", "Mo 3.638 1.282 -2.221", "Mo -0.001 -0.003 -4.452", "Mo -3.640 -1.287 -2.221", "Mo -0.005 3.857 2.228", "Mo 3.639 1.281 2.229", "Mo 0.003 -3.863 -2.221", "Mo 3.637 -2.576 0.005", "Mo -3.640 -1.286 2.228", "Mo 0.003 -3.863 2.227", "Mo -0.001 -0.002 4.461"]}, "notes_on_the_results": {"doubts": ["The two farthest sites differ by 0.029 eV, or 3% of the largest energy near the fault, so the reference is that uncertain."]}, "run_times": ["r²SCAN relaxation of the perfect crystal, in the DFT code (1 atoms): 13 s on 8 vCPUs (AMD EPYC).", "r²SCAN single points of the perfect crystal, in the DFT code (10 atoms): 82 s on 8 vCPUs (AMD EPYC).", "r²SCAN relaxations and single points along a slip, in the DFT code (10 atoms): 1,217 s on 16 vCPUs (AMD EPYC).", "a search of a guest's sites and forms on the learned potential PET-MAD (120 atoms): 35 s on 16 vCPUs (AMD EPYC).", "r²SCAN runs of the wide cell without a guest, in the DFT code, 2 runs (120 atoms): 350 to 1,211 s each on 16 vCPUs (AMD EPYC).", "r²SCAN relaxation and single point of a guest at one site, in the DFT code, 5 runs (120 atoms): 2,233 to 2,708 s each on 16 vCPUs (AMD EPYC, Intel Xeon).", "PBEsol search for the perfect crystal's volume, in the DFT code (1 atoms): 5 s on 8 vCPUs (AMD EPYC).", "PBEsol single points on r²SCAN's structures, in the DFT code, 3 runs (120 atoms): 576 to 673 s each on 16 vCPUs (AMD EPYC, Intel Xeon).", "RPBE search for the perfect crystal's volume, in the DFT code (1 atoms): 6 s on 8 vCPUs (AMD EPYC).", "RPBE single points on r²SCAN's structures, in the DFT code, 3 runs (120 atoms): 659 to 848 s each on 16 vCPUs (AMD EPYC)."]}